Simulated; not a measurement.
{"material": "Fm-3m Fe₃Si(111) on P6₃/mmc Sc₂O₂S(0001)", "family": "metals on semiconductors and insulators", "design": {"substrate": "Sc2O2S", "film": "Fe3Si", "fit": 1}, "method": "One abrupt interface between two stoichiometric slabs in vacuum, at 0 K, with the film strained to the substrate. Indices are on the axes of each space group's standard setting. Each crystal was relaxed beforehand in r²SCAN+rVV10 in VASP. The learned potential PET-MAD ranked its faces and endings, and with D3 chose the arrangement, and but for magnetic metals and some other magnets set the film's thinning and inner displacements and each slab's far face, which DFT holds as they are. r²SCAN+rVV10 in our DFT code (PAW, 480 eV, dipole correction) relaxed up to 6 Å on each side of the interface, and the same atoms of each slab alone, for up to three pairs of endings. The values are those of the pair with the highest work of separation less the cost of its two cuts, which is the potential's less what the bare slabs gain in DFT. Band edges are those of the unstrained bulk crystals in HSE06, plus any spin–orbit shift from r²SCAN in VASP, lined up by the atoms' potentials in each slab's middle, and followed to the interface along any field there.", "check_against_measurements": {"summary": "The barriers were compared with published measurements on 249 pairs, whatever face was measured and with a pair's two barriers related by its measured gap, and were 0.45 eV off for electrons and 0.53 for holes (root mean square), with the largest misses on wide gaps. Their differences between two substrates under one metal beat predicting none, though for electrons only narrowly without the gaps of over 5 eV, but those between two metals on one substrate didn't: they were 0.44 eV off against 0.38, though 70% of those measured at 0.2 eV or more had the right sign. The works were compared with those of 62 pairs, mostly from liquid drops on ceramics or glass and then raised by 28% (the median by which the solid metals' calculated surface energies exceed their liquids' measured surface tensions), and were 0.76 J/m² too high on average, most of all on nitrides, SiC and diamond, and their differences were worse than predicting none (1.04 against 0.54 J/m²). The dipole is unchecked. Where two metals' barriers were calculated to differ by 0.65 eV or more, the measured difference was typically a third of that, so a ranking of metals is the calculation's, and may not hold in real contacts. The 25 electron barriers that were calculated at 0.6 eV or less, with 1.5 eV or more for holes, were 0.5 eV too low on average. About a fifth of the library was added after this comparison: most of its magnets, ordered alloys and semimetals, every crystal of over 24 atoms, and those with Pr, Nd or a noble gas. Eleven electron barriers with those metals, seven of them Cr's, were then 0.77 eV off, or 0.43 without Cr on BN, which was 2.2 eV too low. Three more were stopped unfinished.", "properties": {"electron barrier": {"bar": "missed, with an error in a change of substrate of 0.63 eV, against a bar of 0.40 and 1.31 for predicting no change", "least_change_taken_as_resolved": "0.65 eV"}, "hole barrier": {"bar": "missed, with an error in a change of substrate of 0.80 eV, against a bar of 0.40 and 1.71 for predicting no change", "least_change_taken_as_resolved": "0.8 eV"}}, "failed": {"a barrier's change between two metals on one substrate": "an error of 0.44 eV, against a bar of 0.40 and 0.38 for predicting no change", "work of separation": "an error in a change of 1.04 J/m², against a bar of 0.45 and 0.54 for predicting no change"}}, "known_limit": "Against measurements of liquid metals on crystals with a gap, this method's works of separation did worse than predicting no change. They are those of ideal, clean faces, and can be many times the measured ones, above all on diamond, SiC and nitrides.", "warnings": ["r²SCAN often makes a magnetic metal's moments too large, as it may Fe₃Si's.", "Nothing tests how far the two crystals would react in time, or whether this interface could be grown. Other faces, endings or oxygen contents can give very different values."], "substrate": {"formula": "Sc2O2S", "space_group": "P6_3/mmc", "lattice_lengths_A": [3.527, 3.527, 12.538], "face": "(0001)", "cells_in_the_ending": 1, "outer_planes_before_relaxing": "O, Sc at 0.5 Å, S at 2.3 Å", "on_the_relaxed_bare_face": "each element's outermost atom lies at a depth of 0.0 Å for O, 0.6 Å for Sc and 2.4 Å for S", "hse06_gap_eV": 3.24, "r2scan_rvv10_gap_without_spin_orbit_coupling_eV": 2.39, "spin_orbit_coupling_included": false, "bare_ionisation_energy_eV": 5.94, "bare_electron_affinity_eV": 2.7}, "film": {"formula": "Fe3Si", "space_group": "Fm-3m", "lattice_lengths_A": [5.609, 5.609, 5.609], "face": "(111)", "cells_in_the_ending": 1, "outer_planes_before_relaxing": "Fe, Fe at 0.8 Å, Fe at 1.6 Å, Si at 2.4 Å", "on_the_relaxed_bare_face": "each element's outermost atom lies at a depth of 0.0 Å for Fe and 2.4 Å for Si", "note": "The lattice lengths are the unstrained crystal's, and the bare levels the strained film's.", "bare_work_function_eV": 3.8}, "fit": "3 cells of Fe₃Si(111) on 4 of Sc₂O₂S(0001), with [11-2] along [11-20], in 43.1 Å² and 108 atoms; the film is strained by +2.7% and +2.7% in the plane and −3.0% along its normal", "values": {"electron_barrier_eV": 0.71, "hole_barrier_eV": 2.54, "work_of_separation_J_per_m2": 1.8, "shortest_distance_across_A": 1.93, "interface_dipole_eV": 0.39}, "standard_errors": {}, "definitions": {"electron_barrier_eV": "The substrate's conduction edge less the Fermi level.", "hole_barrier_eV": "The Fermi level less the substrate's valence edge.", "work_of_separation_J_per_m2": "The energy to part the interface into two relaxed slabs, with the film still strained.", "shortest_distance_across_A": "The shortest distance between an atom of the substrate and one of the film.", "interface_dipole_eV": "How far joining raises the film's levels against the substrate's, from where a common vacuum level puts them."}, "search": ["the learned potential PET-MAD, with D3's dispersion, relaxed 30 placings of 3 pairs of endings, and has a work of separation of 1.97 J/m² for this one", "Sc₂O₂S ends, before relaxing and in one cell of its face, in O, Sc at 0.5 Å, S at 2.3 Å", "Fe₃Si ends, before relaxing and in one cell of its face, in Fe, Fe at 0.8 Å, Fe at 1.6 Å, Si at 2.4 Å", "the potential has no spin, and was given Cr in place of Fe", "in the search, magnetic Fe₃Si kept its bulk's structure throughout"], "other_endings": ["in the same DFT with Fe₃Si ending in Fe, Fe at 0.8 Å, Si at 1.6 Å, Fe at 2.4 Å, which ranks 0.45 J/m² behind: electron barrier 0.71 eV, hole barrier 2.53 eV, dipole +0.88 eV and work of separation 1.50 J/m², with a bare work function of 4.29 eV for Fe₃Si and Fe–O nearest across (its joined cell's furthest atom, of Fe, moved 0.55 Å)", "in the same DFT with Fe₃Si ending in Si, Fe at 0.8 Å, Fe at 1.6 Å, Fe at 2.4 Å, which ranks 1.18 J/m² behind: electron barrier 0.82 eV, hole barrier 2.43 eV, dipole +1.37 eV and work of separation 0.56 J/m², with a bare work function of 4.88 eV for Fe₃Si and Si–O nearest across (its joined cell's furthest atom, of Fe, moved 0.31 Å; less sure, for an unsettled relaxation)"], "bonding": "shortest distance across 1.93 Å (Fe–O, the film's atom first); contacts within 1.17 times their covalent radii and 0.7 Å of both atoms' shortest: Fe–O 9.3 per nm² at 1.93–1.96 Å, Fe–Sc 2.3 per nm² at 3.39 Å", "magnetism": ["bulk Fe₃Si is ferromagnetic, with 2.1 to 2.6 µB on Fe and 6.5 µB for each formula unit, which came lowest from 10 collinear starts in VASP's r²SCAN before it was relaxed, by 89 meV for each magnetic atom; longer and non-collinear orders weren't tried, and the real crystal's may differ", "in our DFT code's spheres, which differ from VASP's, its magnetic atoms nearest the interface have 2.6 to 2.8 µB on Fe, against 2.7 to 3.1 µB on Fe at the bare face; inside the slab they have 2.2 µB on Fe", "with spins started as in the bulk, the joined cell has 86.2 µB, and its parts 86.6"], "moments_of_the_structures_atoms_bohr_magnetons": [-0.0, -0.0, 0.0, -0.0, -0.0, -0.0, 0.0, 0.0, -0.0, 0.0, -0.0, 0.0, 0.0, -0.03, 0.01, -0.0, -0.0, 0.0, -0.0, -0.0, -0.0, 0.0, 0.0, -0.0, 0.0, -0.0, 0.0, 0.0, -0.03, 0.02, 0.0, 0.0, 0.0, -0.0, -0.0, -0.0, 0.0, 0.0, -0.0, 0.0, -0.0, 0.0, 0.0, -0.03, 0.02, 0.0, -0.0, 0.0, 0.0, -0.0, -0.0, 0.0, 0.0, -0.0, 0.0, -0.0, 0.0, 0.0, -0.04, 0.02, -0.14, 2.41, 2.73, 2.23, -0.08, 2.28, 2.68, 2.21, -0.08, 2.26, 2.71, 2.68, -0.08, 2.82, 2.77, 2.65, -0.14, 2.41, 2.73, 2.23, -0.08, 2.27, 2.68, 2.22, -0.07, 2.24, 2.71, 2.03, -0.08, 2.82, 2.63, 2.66, -0.14, 2.41, 2.73, 2.23, -0.08, 2.27, 2.68, 2.22, -0.07, 2.25, 2.71, 2.05, -0.08, 2.82, 2.67, 2.65], "structure": {"cell_A": [[7.055, 0.0, 0.0], [-3.527, 6.11, 0.0], [0.0, 0.0, 44.8]], "symbols": "O Sc S Sc O O Sc S Sc O O Sc S Sc O O Sc S Sc O O Sc S Sc O O Sc S Sc O O Sc S Sc O O Sc S Sc O O Sc S Sc O O Sc S Sc O O Sc S Sc O O Sc S Sc O Si Fe Fe Fe Si Fe Fe Fe Si Fe Fe Fe Si Fe Fe Fe Si Fe Fe Fe Si Fe Fe Fe Si Fe Fe Fe Si Fe Fe Fe Si Fe Fe Fe Si Fe Fe Fe Si Fe Fe Fe Si Fe Fe Fe", "substrate_atoms": 60, "positions_from_the_learned_potential_A": [[-0.0, 2.04, 7.08], [1.76, 1.02, 7.66], [3.52, 6.11, 9.44], [1.76, 1.02, 11.23], [-0.0, 2.04, 11.74], [1.76, 1.02, 13.37], [-0.0, 2.04, 13.9], [0.0, 0.0, 15.69], [-0.0, 2.04, 17.48], [1.76, 1.02, 18.01], [0.0, 2.04, 19.65], [1.76, 1.03, 20.12], [0.02, 0.02, 21.95], [2.01, 1.18, 23.6], [-0.41, 2.0, 24.69], [-1.77, 5.09, 7.08], [-0.0, 4.07, 7.66], [5.29, 3.05, 9.44], [-0.0, 4.07, 11.23], [-1.77, 5.09, 11.74], [-0.0, 4.07, 13.37], [-1.76, 5.09, 13.9], [-1.76, 3.05, 15.69], [-1.76, 5.09, 17.48], [-0.0, 4.07, 18.01], [-1.77, 5.1, 19.65], [-0.01, 4.07, 20.13], [-1.74, 3.06, 21.96], [-0.27, 4.02, 23.86], [-1.86, 5.36, 24.24], [3.52, 2.04, 7.08], [5.29, 1.02, 7.66], [-0.0, 6.11, 9.44], [5.29, 1.02, 11.23], [3.52, 2.04, 11.74], [5.29, 1.02, 13.37], [3.53, 2.04, 13.9], [3.53, 0.0, 15.69], [3.53, 2.04, 17.48], [5.29, 1.02, 18.01], [3.53, 2.04, 19.66], [5.3, 1.02, 20.12], [-0.0, 6.08, 21.94], [5.32, 0.79, 23.62], [3.82, 2.04, 24.24], [1.76, 5.09, 7.08], [3.52, 4.07, 7.66], [1.76, 3.05, 9.44], [3.52, 4.07, 11.23], [1.76, 5.09, 11.74], [3.53, 4.07, 13.37], [1.76, 5.09, 13.9], [1.76, 3.05, 15.69], [1.76, 5.09, 17.48], [3.53, 4.07, 18.01], [1.76, 5.09, 19.66], [3.53, 4.08, 20.13], [1.72, 3.06, 21.98], [3.57, 4.07, 23.75], [1.66, 4.83, 24.23], [4.97, 2.16, 37.72], [6.15, 0.12, 36.93], [0.27, 2.16, 36.15], [4.97, 2.16, 35.36], [6.15, 0.12, 34.58], [0.27, 2.16, 33.79], [4.97, 2.16, 33.01], [6.15, 0.12, 32.22], [0.27, 2.16, 31.44], [4.97, 2.16, 30.65], [6.15, 0.12, 29.87], [0.27, 2.16, 29.08], [4.97, 2.16, 28.29], [6.15, 0.12, 27.51], [0.27, 2.16, 26.72], [4.97, 2.16, 25.94], [1.45, 4.19, 37.72], [2.62, 2.16, 36.93], [3.8, 4.19, 36.15], [1.45, 4.19, 35.36], [2.62, 2.16, 34.58], [3.8, 4.19, 33.79], [1.45, 4.19, 33.01], [2.62, 2.16, 32.22], [3.8, 4.19, 31.44], [1.45, 4.19, 30.65], [2.62, 2.16, 29.87], [3.8, 4.19, 29.08], [1.45, 4.19, 28.29], [2.62, 2.16, 27.51], [3.8, 4.19, 26.72], [1.45, 4.19, 25.94], [1.45, 0.12, 37.72], [-0.91, 4.19, 36.93], [3.8, 0.12, 36.15], [1.45, 0.12, 35.36], [-0.91, 4.19, 34.58], [3.8, 0.12, 33.79], [1.45, 0.12, 33.01], [-0.91, 4.19, 32.22], [3.8, 0.12, 31.44], [1.45, 0.12, 30.65], [-0.91, 4.19, 29.87], [3.8, 0.12, 29.08], [1.45, 0.12, 28.29], [-0.91, 4.19, 27.51], [3.8, 0.12, 26.72], [1.45, 0.12, 25.94]], "relaxed_positions_A": [[-0.0, 2.04, 7.08], [1.76, 1.02, 7.66], [3.52, 6.11, 9.44], [1.76, 1.02, 11.23], [-0.0, 2.04, 11.74], [1.76, 1.02, 13.37], [0.0, 2.04, 13.9], [0.0, 0.0, 15.69], [0.0, 2.04, 17.48], [1.76, 1.02, 18.01], [0.0, 2.04, 19.63], [1.76, 1.02, 20.15], [0.0, -0.01, 21.94], [1.81, 1.1, 23.72], [-0.0, 2.04, 24.19], [-1.77, 5.09, 7.08], [-0.0, 4.07, 7.66], [5.29, 3.05, 9.44], [-0.0, 4.07, 11.23], [-1.77, 5.09, 11.74], [0.0, 4.07, 13.37], [-1.76, 5.09, 13.9], [-1.76, 3.05, 15.69], [-1.76, 5.09, 17.48], [0.0, 4.07, 18.01], [-1.76, 5.09, 19.63], [-0.0, 4.07, 20.15], [-1.77, 3.06, 21.94], [-0.09, 4.07, 23.72], [-1.83, 5.19, 24.25], [3.52, 2.04, 7.08], [5.29, 1.02, 7.66], [-0.0, 6.11, 9.44], [5.29, 1.02, 11.23], [3.52, 2.04, 11.74], [5.29, 1.02, 13.37], [3.53, 2.04, 13.9], [3.53, 0.0, 15.69], [3.53, 2.04, 17.48], [5.29, 1.02, 18.01], [3.53, 2.03, 19.63], [5.29, 1.02, 20.15], [0.0, 6.11, 21.95], [5.33, 0.94, 23.72], [3.65, 2.05, 24.25], [1.76, 5.09, 7.08], [3.52, 4.07, 7.66], [1.76, 3.05, 9.44], [3.52, 4.07, 11.23], [1.76, 5.09, 11.74], [3.53, 4.07, 13.37], [1.76, 5.09, 13.9], [1.76, 3.05, 15.69], [1.76, 5.09, 17.48], [3.53, 4.07, 18.01], [1.76, 5.09, 19.63], [3.53, 4.07, 20.15], [1.77, 3.06, 21.94], [3.53, 4.08, 23.76], [1.71, 4.99, 24.25], [4.72, 2.06, 38.0], [5.9, 0.02, 37.22], [0.02, 2.06, 36.43], [4.72, 2.06, 35.65], [5.9, 0.02, 34.86], [0.02, 2.06, 34.08], [4.72, 2.06, 33.29], [5.9, 0.02, 32.51], [0.02, 2.06, 31.72], [4.73, 2.05, 30.87], [5.91, 0.04, 30.1], [0.01, 2.05, 29.1], [4.52, 2.05, 28.5], [6.05, 0.29, 27.52], [-0.01, 2.04, 26.15], [4.17, 2.07, 26.1], [1.19, 4.1, 38.0], [2.37, 2.06, 37.22], [3.55, 4.1, 36.43], [1.19, 4.1, 35.65], [2.37, 2.06, 34.86], [3.55, 4.1, 34.08], [1.19, 4.1, 33.29], [2.37, 2.06, 32.51], [3.55, 4.1, 31.72], [1.18, 4.08, 30.87], [2.33, 2.05, 30.09], [3.54, 4.09, 29.42], [1.28, 4.25, 28.51], [2.01, 2.05, 27.51], [3.53, 4.08, 27.14], [1.46, 4.53, 26.11], [1.19, 0.02, 38.0], [-1.16, 4.1, 37.22], [3.55, 0.02, 36.43], [1.19, 0.02, 35.65], [-1.16, 4.1, 34.86], [3.55, 0.02, 34.08], [1.19, 0.02, 33.29], [-1.16, 4.1, 32.51], [3.55, 0.02, 31.72], [1.19, 0.03, 30.87], [-1.15, 4.06, 30.09], [3.54, 0.02, 29.41], [1.28, -0.15, 28.51], [-1.0, 3.8, 27.52], [3.53, 0.01, 27.13], [1.43, -0.48, 26.11]], "largest_force_eV_per_A": 0.05}, "run_times": ["structure search with the learned potential PET-MAD and D3 (108 atoms): 124 s on 16 vCPUs (AMD EPYC).", "r²SCAN+rVV10 potentials and edges of a bulk crystal in our DFT code (10 atoms): 7 s on 16 vCPUs (Intel Xeon).", "HSE06 band edges of a bulk crystal in our DFT code (10 atoms): 10 s on 16 vCPUs (AMD EPYC).", "r²SCAN+rVV10 relaxation of a slab in our DFT code, 12 runs (48 to 108 atoms): 103 to 6,386 s each on 16 vCPUs (Intel Xeon).", "r²SCAN+rVV10 single point of a slab in our DFT code, 3 runs (108 atoms): 396 to 2,322 s each on 60 vCPUs (Intel Xeon).", "r²SCAN+rVV10 single point of a slab in our DFT code, 4 runs (48 to 60 atoms): 150 to 1,196 s each on 16 vCPUs (Intel Xeon)."]}